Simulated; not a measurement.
{"property": "cleavage", "host": "BN", "host_structure": "zinc-blende", "plane": "(1 0 0)", "series": ["The cleavage of zinc-blende BN", "The cleavage of zinc-blende crystals on (1 0 0)"], "definition": "The work of separation is the energy to part the crystal at a cut, per unit area, and so is the sum of the two new faces' energies. The rigid one moves the two sides apart with no atom relaxed, and the traction is its slope with the opening. The cut is the one with the lowest relaxed work that was found in the plane's own cell, and the lowest work also counts any wider cell that was searched. Griffith's toughness is the stress intensity at which a sharp mode-I crack on this plane releases the lowest work, by anisotropic elasticity in plane strain. It is given as a range over the directions of the crack's front. It leaves out lattice trapping and plastic flow, so a ductile metal's real toughness is far higher. The z axis is the plane's normal, so a slab's upper face is (1 0 0).", "method": "r²SCAN in VASP 6.6.1 (a patched build), on 20 atoms that are 18.0 Å thick, in a cell of 2.55 × 2.55 Å, with about 12.5 Å of vacuum once they're apart. The learned potential PET-MAD ranked 1 cut of the plane's own cell, and searched the lowest for other forms, in 58 relaxations from shakes and bursts of heat. It searched 3 doubled cells and the 2×2 one likewise, for reconstructions and stepped cuts, in 6310 more. r²SCAN then relaxed the starts that are listed, and every value and structure here is DFT's. No atom was added or removed, and a reconstruction of a longer period would be missed. Forms in which N or O pairs as in a molecule were left out, where there was any other. Proposed forms in which a layer peels off were left out, since in a metastable crystal they begin another phase. So were clean faces on which the search's heat or hard shakes had put an atom on another element's site, or sunk one metal below another, which takes diffusion. The slab's middle, with 6 of its atoms, was held as in the crystal. The rest was relaxed on 81 k-points, and the energy is on 200 k-points, with Gaussian smearing of 0.1 eV and, where its faces differ, a dipole correction. A relaxation had that only if the slab has a gap and its two vacuum levels differ by over 1 eV. The closed cell has the same points in the plane, and its cut was opened by lengthening its third vector, with fewer points along that as it opens. All values are from plane waves to 600 eV and the PAW datasets B_GW and N_GW_new. Stresses were corrected for the basis's Pulay stress. Moments, parallel on each face, were tried on the atoms that lose bonds, in the rigid cut and in any low slab with a gap under 0.6 eV. A magnetic state is given if it's over 4 meV lower, so where moments are just setting in, a traction can be too high by a few per cent of the peak. PBEsol and r²SCAN+rVV10 repeated the key energies, and the traction at r²SCAN's peak, as single points on its structures, strained to their own lattices, but for r²SCAN+rVV10, which is on r²SCAN's. HSE06 repeated the relaxed work on the unstrained structures and 36 k-points, with r²SCAN's change to the finer mesh added. The other functionals had the starting moments of r²SCAN's magnetic states, and tried no others. Bader's charges are from critic2. Neighbours are listed out to 1.91 Å, or to 1.22 times the nearest one's distance if that is more, and gaps are those on the k-mesh. There is no spin–orbit coupling, zero-point motion or temperature.", "known_errors": "On the cases calculated so far, the main method missed its check against published measurements, most of them taken from abstracts or at second hand: Griffith's toughness was off by 31% (0.18 MPa√m) at the median of 37 measured planes of brittle crystals, and too low in 25, and the order was right in 92% of the pairs whose measurements differ by over 30%. The plane of lowest toughness was one that is seen to cleave most readily in 36 of 47 crystals. In a sample of planes, a finer k-mesh or a thicker slab moved the work by under 1%, but by 3% where a face reconstructs deeply. Single points in a second code, our DFT code, on the same structures gave most works within 2%, and all within about 4%. With dispersion a slab still attracts its images: twice the vacuum raised such functionals' works by up to 0.013 J/m², which is 3% of a layered crystal's. A harder search of the wider cells was then added wherever a wider form competes, except in metallic elements, but such a plane may have a still lower one. The traction is that of the cut of the lowest rigid work, and on the learned potential another cut's peak is over 10% lower in 4% of planes.", "doubts": ["Some of these results are doubtful; see the notes after them."], "rigid_work_of_separation_J_per_m2": {"r2SCAN": 18.91, "PBEsol": 18.58, "r2SCAN+rVV10": 19.49}, "relaxed_work_of_separation_J_per_m2": {"r2SCAN": 18.19, "PBEsol": 18.09, "r2SCAN+rVV10": 18.78, "HSE06": 19.21}, "relaxed_work_of_separation_in_a_wider_cell_J_per_m2": {"r2SCAN": 9.59, "PBEsol": 10.06, "r2SCAN+rVV10": 10.3, "HSE06": 9.95}, "agreement_on_the_lowest_work": "The methods span 0.71 J/m², or 7% of their mean size.", "peak_traction_GPa": {"r2SCAN": 187.9, "PBEsol": 178.7, "r2SCAN+rVV10": 188.6}, "agreement_on_the_traction": "The methods span 9.9 GPa, or 5% of their mean size.", "opening_at_the_peak_r2SCAN_ang": 0.55, "Griffith_toughness_r2SCAN_MPa_sqrt_m": [2.89, 2.91], "stiffness_along_the_normal_r2SCAN_GPa": 823, "cut": {"bonds_broken_in_the_cell": "2 B–N of 1.56 Å", "outermost_atoms": "1 B on the upper face and 1 N on the lower", "gap_between_its_atomic_planes_ang": 0.9, "bonds_broken_per_nm2": 30.7, "rigid_work_per_broken_bond_r2SCAN_eV": 3.85}, "perfect_crystal_r2SCAN": {"space_group": "F-43m (216)", "conventional_cell_to_which_the_indices_refer": {"a_ang": 3.61}, "gap_eV": 4.98, "atoms": [{"element": "N", "neighbours_ang": "4 B at 1.563", "bader_charge_e": -2.24}, {"element": "B", "neighbours_ang": "4 N at 1.563", "bader_charge_e": 2.24}]}, "rigid_opening_r2SCAN": {"columns": ["opening_ang", "energy_J_per_m2", "traction_GPa", "gap_eV", "largest_moment_muB"], "rows": ["0 | 0.0 | 0.01 | 4.98 | –", "0.15 | 0.684 | 86.7 | 4.36 | –", "0.3 | 2.458 | 145.5 | 3.06 | –", "0.45 | 4.915 | 178.3 | 1.35 | –", "0.55 | 6.752 | 187.9 | 0.24 | –", "0.6 | 7.69 | 184.4 | 0.0 | –", "0.8 | 10.944 | 142.5 | 0.0 | 0.22", "1.05 | 13.987 | 102.0 | 0.0 | 0.33", "1.4 | 16.465 | 40.2 | 0.0 | 0.25", "1.9 | 17.69 | 17.3 | 0.0 | 0.33", "2.6 | 18.542 | 7.7 | 0.0 | 0.25", "3.6 | 18.798 | 0.87 | 0.0 | 0.24", "apart | 18.91 | – | 0.0 | 0.23"]}, "starts_on_the_coarser_mesh_r2SCAN": [{"start": "the rigid cut", "work_J_per_m2": 18.56}, {"start": "a trial of moments", "work_J_per_m2": 18.29}, {"start": "a shake of the best", "work_J_per_m2": 18.19, "ended": "as the one given"}, {"start": "the potential's lowest", "cells": 4, "cut": "another, which is stepped", "work_J_per_m2": 9.59, "ended": "as the one given"}, {"start": "the potential's lowest", "cells": 2, "cut": "another, which is stepped", "work_J_per_m2": 10.31}, {"start": "the potential's lowest", "cells": 2, "work_J_per_m2": 13.09}, {"start": "a trial of moments", "cells": 2, "work_J_per_m2": 12.87}, {"start": "a shake of the best", "cells": 4, "cut": "another, which is stepped", "work_J_per_m2": 9.59}], "relaxed_slab_r2SCAN": {"slab_gap_eV": 0.0, "work_function_eV": {"upper_face": 6.48, "lower_face": 7.87}, "moment_muB_per_cell": 1.06, "outermost_atoms_of_the_upper_face": [{"element": "B", "depth_ang": 0.0, "moved_outwards_ang": -0.05, "moved_sideways_ang": 0.0, "neighbours_ang": "2 N at 1.531", "bader_charge_e": 1.26, "moment_muB": 0.22}, {"element": "N", "depth_ang": 0.85, "moved_outwards_ang": 0.01, "moved_sideways_ang": 0.0, "neighbours_ang": "2 B at 1.531, 2 B at 1.574", "bader_charge_e": -2.36, "moment_muB": 0.03}, {"element": "B", "depth_ang": 1.77, "moved_outwards_ang": -0.01, "moved_sideways_ang": 0.0, "neighbours_ang": "2 N at 1.557, 2 N at 1.574", "bader_charge_e": 2.24, "moment_muB": 0.03}], "outermost_atoms_of_the_lower_face": [{"element": "N", "depth_ang": 0.0, "moved_outwards_ang": -0.11, "moved_sideways_ang": 0.11, "neighbours_ang": "2 B at 1.486", "bader_charge_e": -1.28, "moment_muB": 0.36}, {"element": "B", "depth_ang": 0.75, "moved_outwards_ang": 0.04, "moved_sideways_ang": 0.0, "neighbours_ang": "2 N at 1.486, 1 N at 1.595, 1 N at 1.606", "bader_charge_e": 2.25, "moment_muB": -0.02}, {"element": "N", "depth_ang": 1.72, "moved_outwards_ang": -0.02, "moved_sideways_ang": 0.01, "neighbours_ang": "2 B at 1.549, 1 B at 1.595, 1 B at 1.606", "bader_charge_e": -2.13, "moment_muB": 0.04}], "structure": {"cell_ang": [[2.553, 0.0, 0.0], [0.0, 2.553, 0.0], [0.0, 0.0, 29.6]], "atoms_ang": ["N -1.163 0.000 6.357", "B 1.277 1.276 7.110", "N 0.007 1.276 8.076", "B 2.551 2.553 8.953", "N 1.275 2.553 9.869", "B 3.828 3.829 10.761", "N 2.552 3.829 11.674", "B 5.105 5.105 12.567", "N 3.829 5.105 13.470", "B 6.382 6.382 14.372", "N 5.105 6.382 15.275", "B 7.658 7.658 16.177", "N 6.382 7.658 17.080", "B 8.935 8.934 17.974", "N 7.659 8.934 18.886", "B 10.211 10.211 19.778", "N 8.935 10.211 20.691", "B 11.488 11.487 21.583", "N 10.212 11.487 22.505", "B 12.764 12.763 23.351"]}}, "slab_in_the_wider_cell_r2SCAN": {"cell": "5.11 × 5.11 Å", "sort": "a stepped cut, which shares the atoms otherwise between the sides", "slab_gap_eV": 0.27, "ionisation_energy_of_the_highest_filled_level_which_may_be_a_surface_state_eV": 6.35, "outermost_atoms_of_either_face": [{"element": "B", "depth_ang": 0.0, "neighbours_ang": "1 N at 1.416, 2 N at 1.506", "bader_charge_e": 2.23}, {"element": "N", "depth_ang": 0.05, "neighbours_ang": "1 B at 1.445, 2 B at 1.506", "bader_charge_e": -2.24}, {"element": "N", "depth_ang": 0.5, "neighbours_ang": "1 B at 1.416, 2 B at 1.492", "bader_charge_e": -2.22}, {"element": "B", "depth_ang": 1.24, "neighbours_ang": "2 N at 1.492, 1 N at 1.597, 1 N at 1.747", "bader_charge_e": 2.25}, {"element": "B", "depth_ang": 1.48, "neighbours_ang": "1 N at 1.445, 2 N at 1.500", "bader_charge_e": 2.23}], "structure": {"cell_ang": [[5.105, 0.0, 0.0], [0.0, 5.105, 0.0], [0.0, 0.0, 30.5]], "atoms_ang": ["N -0.277 0.000 6.704", "N -0.277 2.553 6.704", "N 2.706 1.277 7.153", "N 2.706 3.829 7.153", "B -1.074 1.277 6.655", "B 2.502 5.106 7.897", "B 5.051 2.553 8.132", "B 4.032 3.829 6.655", "N 1.247 2.553 8.886", "N 1.247 5.106 8.886", "N 3.844 2.553 9.016", "N 3.844 5.106 9.016", "B 2.502 2.553 7.897", "B 3.832 6.382 9.887", "B 6.372 3.830 9.838", "B 5.051 5.106 8.132", "N 2.537 3.829 10.752", "N 2.537 6.382 10.752", "N 5.119 3.829 10.773", "N 5.119 6.382 10.773", "B 3.832 3.830 9.887", "B 5.115 7.658 11.669", "B 7.647 5.106 11.660", "B 6.372 6.382 9.838", "N 3.827 5.105 12.562", "N 3.827 7.658 12.562", "N 6.383 5.105 12.573", "N 6.383 7.658 12.573", "B 5.115 5.106 11.669", "B 6.382 8.934 13.470", "B 8.934 6.382 13.470", "B 7.647 7.658 11.660", "N 5.105 6.382 14.372", "N 5.105 8.934 14.372", "N 7.658 6.382 14.372", "N 7.658 8.934 14.372", "B 6.382 6.382 13.470", "B 7.658 10.211 15.275", "B 10.211 7.658 15.275", "B 8.934 8.934 13.470", "N 6.382 7.658 16.177", "N 6.382 10.211 16.177", "N 8.934 7.658 16.177", "N 8.934 10.211 16.177", "B 7.658 7.658 15.275", "B 8.934 11.487 17.080", "B 11.487 8.934 17.080", "B 10.211 10.211 15.275", "N 7.658 8.936 17.977", "N 7.658 11.485 17.988", "N 10.210 8.936 17.977", "N 10.210 11.485 17.988", "B 8.934 8.934 17.080", "B 10.211 12.773 18.880", "B 12.763 10.200 18.889", "B 11.487 11.487 17.080", "N 8.934 10.195 19.798", "N 8.934 12.777 19.776", "N 11.487 10.195 19.798", "N 11.487 12.777 19.777", "B 10.211 10.200 18.889", "B 11.487 14.030 20.711", "B 14.040 11.490 20.663", "B 12.763 12.773 18.880", "N 10.211 11.502 21.534", "N 10.211 14.010 21.664", "N 12.764 11.502 21.534", "N 12.764 14.010 21.664", "B 11.487 11.490 20.663", "B 12.764 15.265 22.652", "B 15.316 12.709 22.418", "B 14.040 14.030 20.711", "N 12.764 12.487 23.846", "N 11.487 15.470 23.397", "N 15.316 12.487 23.846", "N 14.040 15.470 23.397", "B 12.764 12.709 22.418", "B 14.040 16.795 23.894", "B 16.593 11.690 23.894", "B 15.316 15.265 22.652"]}}, "notes_on_the_results": {"doubts": ["The narrow slab relaxed without the dipole correction, though its faces' levels differ by 1.4 eV. With it its ions would move a little, and those levels with them.", "The cut's two faces differ, and charge or a field can pass between them through so thin a slab. The work may then depend on its thickness. The rigid cut has no gap, as is usual for a polar cut, whose work may be much lower with a stepped cut in a larger cell than was searched."]}, "run_times": ["r²SCAN relaxation of the crystal, in VASP (2 atoms): 62 s on 16 vCPUs (AMD EPYC).", "a search of cuts and their faces on the learned potential PET-MAD (20 atoms): 174 s on 16 vCPUs (AMD EPYC).", "r²SCAN relaxation of a slab, in VASP, 2 runs (20 atoms): 419 to 1,484 s each on 16 vCPUs (AMD EPYC).", "r²SCAN relaxation of a slab, from a shake, in VASP (20 atoms): 1,427 s on 16 vCPUs (AMD EPYC).", "r²SCAN single point of the closed cell, in VASP, 2 runs (20 atoms): 31 to 163 s each on 16 vCPUs (AMD EPYC).", "r²SCAN single point of a slab, in VASP, 4 runs (20 atoms): 298 to 638 s each on 16 vCPUs (AMD EPYC).", "r²SCAN single point of a partly opened cut, in VASP, 11 runs (20 atoms): 132 to 2,355 s each on 16 vCPUs (AMD EPYC, Intel Xeon).", "PBEsol relaxation of the crystal, in VASP (2 atoms): 21 s on 16 vCPUs (AMD EPYC).", "PBEsol single point of the closed cell, in VASP (20 atoms): 31 s on 16 vCPUs (AMD EPYC).", "PBEsol single point of a slab, in VASP, 3 runs (20 atoms): 346 to 467 s each on 16 vCPUs (AMD EPYC, Intel Xeon).", "PBEsol single point of a partly opened cut, in VASP (20 atoms): 83 s on 16 vCPUs (AMD EPYC).", "r²SCAN+rVV10 single point of the closed cell, in VASP (20 atoms): 161 s on 16 vCPUs (AMD EPYC).", "r²SCAN+rVV10 single point of a slab, in VASP, 2 runs (20 atoms): 929 to 1,554 s each on 16 vCPUs (AMD EPYC).", "r²SCAN+rVV10 single point of a partly opened cut, in VASP (20 atoms): 279 s on 16 vCPUs (AMD EPYC).", "HSE06 single point of the closed cell, in VASP (20 atoms): 557 s on 32 vCPUs (AMD EPYC).", "HSE06 single point of a slab, in VASP, 3 runs (20 to 80 atoms): 5,643 to 8,646 s each on 32 vCPUs (AMD EPYC).", "a search of faces in a wider cell on the learned potential PET-MAD, 11 runs (40 to 80 atoms): 836 to 9,223 s each on 16 vCPUs (AMD EPYC, Intel Xeon).", "r²SCAN relaxation of a slab, in VASP, 7 runs (40 to 80 atoms): 302 to 2,668 s each on 32 vCPUs (AMD EPYC).", "r²SCAN trial of moments, in VASP, 2 runs (40 to 80 atoms): 977 to 1,374 s each on 32 vCPUs (AMD EPYC).", "r²SCAN relaxation of a slab, from a shake, in VASP (80 atoms): 4,171 s on 32 vCPUs (AMD EPYC).", "r²SCAN single point of a slab, in VASP, 4 runs (80 atoms): 414 to 3,848 s each on 32 vCPUs (AMD EPYC, Intel Xeon).", "PBEsol single point of a slab, in VASP, 2 runs (80 atoms): 607 to 3,106 s each on 32 vCPUs (AMD EPYC, Intel Xeon).", "r²SCAN+rVV10 single point of a slab, in VASP, 2 runs (80 atoms): 1,095 to 3,598 s each on 32 vCPUs (Intel Xeon).", "a single point, in VASP, with no result as it passed its time limit: 36,004 s on 32 vCPUs (AMD EPYC).", "r²SCAN phonons and stiffness of the unstrained crystal, in VASP (32 atoms): 944 s on 32 vCPUs (Intel Xeon)."]}